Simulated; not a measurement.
{"reaction": "Hf(N(CH3)2)4 + AlCl3 → Hf(N(CH3)2)3Cl + Al(N(CH3)2)Cl2", "what": "Exchange of ligands in the gas: N(CH3)2 on Hf changes places with Cl on the Al of AlCl3.", "about": "One reaction of two uncharged molecules in the gas. The first is a precursor for atomic layer or chemical vapour deposition, a fragment of one or the product of its earlier exchanges, and the other a co-reactant, etchant, by-product or radical that it may meet. Such reactions run where doses overlap, and are only analogues of those on a surface. The reaction was listed by rule, so the same pair may react faster in another way, and its molecules may never have been made. Each is taken as a monomer, though some, such as BH3 and many of Al's, dimerise. Formulas show which atoms are joined, and no multiple bonds.", "method": {"program": "PySCF 2.15.1, in Gaussian basis sets with density fitting. Elements beyond Kr have scalar-relativistic core potentials, and lighter ones no relativity.", "search": "The learned potential OrbMol-v2 searched each molecule's shapes, conformers and spins. It sought the path from random guesses with the bonds half made, and by drawing the free molecules together, and followed each saddle down on both sides. Isomers of one complex are taken to interconvert freely.", "structures": "The lowest few forms of each molecule and the lowest path's saddles were relaxed in ωB97X-D3(BJ), in def2-TZVP with def2-SVP on C and H. So were that path's intermediates, and the reactants' complex and the deepest one where the potential binds them by over 34 kJ/mol, in one whole spin. That functional also gave the harmonic vibrations (by finite differences), the dipoles, the Mayer bond orders and the Hirshfeld charges, whose free atoms are spherical, spin-restricted Hartree–Fock ones.", "energies": "Single points on those structures in def2-TZVPD, with no counterpoise correction. ωB97M-V is the main method, and each molecule has the spin that is lowest in it. Open shells are unrestricted, and so is a singlet saddle, pair's complex or molecule with a partly filled d shell, where ωB97X-D3(BJ) finds that lower. Those states were tested for stability only in that functional, from which the others start. The d⁰ molecules of Cr, Ru and Os were tested too, unless a doubt says otherwise, but are taken as open shells only where all four functionals prefer that by 8 kJ/mol or more, since exact exchange favours it. Other singlet molecules are restricted and untested. r²SCAN has no exact exchange, and usually puts barriers too low. Spin–orbit coupling is left out, but for the levels of free O, OH and halogen atoms, which are from separate first-order PBE0 runs in our DFT code.", "thermal_terms": "Ideal gases at 1 bar, of rigid rotors with unscaled harmonic vibrations, each in one conformer. The entropy of modes under about 100 cm⁻¹ is damped by Grimme's formula. All the methods share these terms.", "rates": "Transition-state theory from the free reactants over each saddle, with Eckart's tunnelling. That is in series with their meeting, as hard spheres 5 Å across, and with the products' parting, by detailed balance with such a meeting (or for a single product, with its falling apart at kT/h). They're forward rates, in the limit of high pressure, with any complex in a steady state. An error of 10 kJ/mol changes one eightfold at 300 °C. The shared entropies' error can be tenfold too, and isn't in the spread."}, "known_errors": ["Against measurements on small molecules, ωB97M-V missed three of our five marks. Its reaction enthalpies are off by 7 kJ/mol on average (8%) in 27 cases with no transition metal, which passed, and by 20 (24%) in 14 with one, which missed. Its 16 rates of abstraction are off threefold on average, which passed. Its 12 other rates are off twentyfold, and their changes between like cases by 106%, which missed. The worst are its only two of transition metals: Ti(NMe2)4 with NH3 is ten million times too slow, for no known reason, and Fe(CO)4 with H2, which changes spin, 20,000 times too fast. Its 20 activation energies are off by 7 kJ/mol (42%), which missed. In that order CCSD(T), which lacks that Ti case, is off by 6%, 16%, elevenfold, eightfold and 21%. Four more cases have no calculated rate. Nearly all the rates are of silanes and germanes, and none is of Mo, W, Ru, Rh or Ir, nor of an exchange between centres, a silylation, an addition to an oxo or a transfer of O.", "In 47 random cases with a rate, most of them small, a separate search from other random starts gave one over ten times higher in 1 (2%), by 300,000 times, and over ten times lower in 2.", "DFT refines only the potential's lowest saddle for a stage, unless that fails. "], "molecules": {"Hf(N(CH3)2)4": {"spin": "singlet", "reacting_bonds": ["Hf–N 2.05 Å, order 1.04"], "charges_e": ["Hf +0.70"], "dipole_D": 0.01, "symmetry_number": 2}, "AlCl3": {"spin": "singlet", "reacting_bonds": ["Al–Cl 2.07 Å, order 1.27"], "charges_e": ["Al +0.54"], "dipole_D": 0.0, "symmetry_number": 6}, "Hf(N(CH3)2)3Cl": {"spin": "singlet", "reacting_bonds": ["Hf–Cl 2.41 Å, order 1.01"], "charges_e": ["Hf +0.65"], "dipole_D": 3.08, "symmetry_number": 3}, "Al(N(CH3)2)Cl2": {"spin": "singlet", "reacting_bonds": ["Al–N 1.75 Å, order 1.25"], "charges_e": ["Al +0.55"], "dipole_D": 2.37, "symmetry_number": 2}}, "reaction_enthalpy_at_298_K_kJ_mol": {"ωB97M-V": -65.6, "PW6B95-D3(BJ)": -67.8, "PBE0-D3(BJ)": -65.5, "r²SCAN-D4": -67.4, "range": "2.3 kJ/mol, 3% of their mean size", "signs": "agree"}, "of_which_zero_point_kJ_mol": 6.1, "reaction_entropy_at_298_K_J_mol_K": -2.6, "ωB97M-V_reaction_free_energy_at_1_bar_kJ_mol": {"100 °C": -65.0, "200 °C": -65.3, "300 °C": -65.7, "400 °C": -66.1}, "paths": [{"whole_spin": "singlet", "tries": 100, "path": "The lowest found. A lower one may exist.", "stages": [{"no_barrier": "On the potential the free reactants can fall together into an intermediate with both the old and the new bonds with no barrier. ωB97X-D3(BJ) single points at 23 places on that approach, from +7 to -255 kJ/mol over those molecules in their lowest spins, show none over 4 kJ/mol, though one between two of them wouldn't show, and that functional and basis tend to bind more than ωB97M-V does."}, {"no_barrier": "On the potential the free products can fall together into an intermediate with both the old and the new bonds with no barrier. ωB97X-D3(BJ) single points at 27 places on that approach, from +7 to -179 kJ/mol over those molecules in their lowest spins, show none over 4 kJ/mol, though one between two of them wouldn't show, and that functional and basis tend to bind more than ωB97M-V does."}], "lowest_complexes_found": [{"what": "the products' complex", "enthalpy_over_the_free_reactants_at_298_K_kJ_mol": {"ωB97M-V": -270.9, "PW6B95-D3(BJ)": -271.3, "PBE0-D3(BJ)": -264.2, "r²SCAN-D4": -258.6, "range": "12.7 kJ/mol, 5% of their mean size", "signs": "agree"}, "entropy_at_298_K_J_mol_K": -223.5, "parting": ["Hf–N 2.34 Å, order 0.47", "Al–Cl 4.88 Å, order 0.00"], "forming": ["Hf–Cl 2.43 Å, order 1.03", "Al–N 1.88 Å, order 0.75"], "other_bonds_between_the_two": ["N–Al 1.90 Å, order 0.70"], "charge_on_the_first_reactants_atoms_e": 0.32}, {"what": "an intermediate with both the old and the new bonds", "enthalpy_over_the_free_reactants_at_298_K_kJ_mol": {"ωB97M-V": -213.8, "PW6B95-D3(BJ)": -217.1, "PBE0-D3(BJ)": -210.3, "r²SCAN-D4": -207.6, "range": "9.5 kJ/mol, 4% of their mean size", "signs": "agree"}, "entropy_at_298_K_J_mol_K": -203.2, "parting": ["Hf–N 2.27 Å, order 0.53", "Al–Cl 2.18 Å, order 0.87"], "forming": ["Hf–Cl 2.78 Å, order 0.36", "Al–N 1.89 Å, order 0.72"], "charge_on_the_first_reactants_atoms_e": 0.18}]}], "rates": {"no_saddle": "The methods enter only by the reaction's free energy, so their agreement says nothing of the rate's error.", "°C": [100, 200, 300, 400], "log10_rate_constant_cm3_per_molecule_and_s": {"hard spheres": [-9.6, -9.6, -9.6, -9.5]}, "ωB97M-V_log10_chance_per_collision": [0.0, 0.0, 0.0, 0.0], "ωB97M-V_limited_at_300_°C_by": "the reactants' meeting, so this is only a ceiling, and the need to line up can make the real rate far lower"}, "doubts": ["Some of these results are doubtful; see the notes after them."], "notes_on_the_results": {"doubts": ["At 100 °C and 1 bar a complex's free energy in ωB97M-V is 123 kJ/mol under both the free reactants' and the products'. So once collisions have cooled it the pair can be held there, and the products may come far more slowly than this rate, which counts only free reactants."]}, "run_times": ["search over shapes, conformers and spins, with the learned potential OrbMol-v2, 2 runs (29 to 37 atoms): 64 to 169 s each on 16 vCPUs (AMD EPYC, Intel Xeon).", "ωB97X-D3(BJ) relaxations and vibrations, and single points in four functionals, in PySCF, 2 runs (29 to 37 atoms): 2,570 to 4,979 s each on 16 vCPUs (AMD EPYC, Intel Xeon).", "search over shapes, conformers and spins, with the learned potential OrbMol-v2, 2 runs (4 to 12 atoms): 13 to 36 s each on 4 vCPUs (AMD EPYC).", "ωB97X-D3(BJ) relaxations and vibrations, and single points in four functionals, in PySCF (4 atoms): 68 s on 4 vCPUs (AMD EPYC).", "ωB97X-D3(BJ) relaxations and vibrations, and single points in four functionals, in PySCF (12 atoms): 352 s on 8 vCPUs (AMD EPYC).", "search for a reaction's path, with the learned potential OrbMol-v2 (41 atoms): 2,559 s on 16 vCPUs (AMD EPYC).", "ωB97X-D3(BJ) single points along a path, in PySCF, 2 runs (41 atoms): 2,141 to 4,833 s each on 32 vCPUs (AMD EPYC).", "ωB97X-D3(BJ) relaxation of a complex, its vibrations, and single points in four functionals, in PySCF, 3 runs (41 atoms): 9,433 to 11,440 s each on 32 vCPUs (AMD EPYC)."]}